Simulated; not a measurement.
{"property": "local vibrational modes of a defect", "host": "4H-SiC", "formula": "SiC", "defect": "Ga on a site of Si paired with an interstitial F", "symbol": "Ga_Si–F_i", "charge": "0", "space_group_of_the_host": "P6_3mc", "series": ["Local modes of an interstitial F paired with another defect, in 4H-SiC", "Local modes of Ga_Si–F_i in 4H-SiC, by charge", "Local modes of Ga_Si–F_i(0) across hosts"], "method": "Every value is calculated by DFT, and not measured, in the plane-wave PAW program VASP 6.6.1, and is in the meta-GGA r²SCAN unless it's under another method's name. The cell has 96 sites, on the lattice of r²SCAN in our DFT code, with one mean-value k-point, a cutoff of 500 eV and the PAW files C_GW_new, F_GW_new, Ga_d_GW and Si. Each run began with a rough one in PBEsol. The form and spin that it starts from were the lowest at this charge in HSE06, in a search of many sites, shapes and spins in our DFT code, on an earlier build, in which this charge is stable for some Fermi levels. That leaves out states whose carrier spreads into the host's bands. Such a search misses a lower form in about 4% of cases. r²SCAN relaxed that start, and moved the light atom (F#1) by ±0.02 Å along three axes. The other force constants began as the perfect supercell's in r²SCAN, with guessed springs for new bonds. Those that a local mode needs were then calculated, by further moves along it, until at least 95% of it lay along calculated moves. That analysis is by our own code. To compare methods, the screened hybrid HSE06 and the GGAs PBEsol and RPBE were each set to relax the defect in that cell, and to move one light atom there along its stiffest axis. All keep that one lattice. Each method's own would change its values. There is no dispersion term, spin–orbit coupling, temperature or zero-point expansion of the lattice.", "lab_check": "For modes of heavier atoms, r²SCAN passed a check against 45 measured lines in semiconductors, with none in an oxide. It found no mode for one. Its harmonic values of the rest were 2.0% off on average and 9% at worst, and its changes between defects in one host were 8% off, with the right sign in 269 of the 270 that were over 3%. HSE06 was about 2% off, and PBEsol and RPBE 3 to 4% too low. Over both H and heavier atoms, 45 isotope shifts were 4.6% off. Most of the measured lines were read in abstracts, reviews and tables, and no mode in a gap of the host's bands was among them.", "known_error": "In 95 defects in oxides, nitrides and other crystals with wide gaps, a cell of about twice this size changed local modes by 0.5% on average and 2.6% at most, but for one that relaxed otherwise. A 2×2×2 k-mesh changed those of about 120 defects by 0.2% on average and 3% at most. Harder PAW files at 950 eV changed 115 defects' modes by 0.5% on average and 7% at most. Moving every atom changed three defects' by at most 0.2%. A mode near a band's edge can count as local in one cell and not in another, and one can be missed if it's weakly localised, above all in a gap, or if it lies mostly on a displaced neighbour. Under 1,000 cm⁻¹ HSE06's values, which come from its forces, are now and then rough. ", "definitions": "A local mode here lies outside the perfect crystal's phonon bands (over 1% above their top, or in a gap and 2.5% clear of them), and has at least 30% of its kinetic energy on the light atoms and their neighbours. The defect's other atoms may have modes of their own, which are given apart, and only where they were calculated and lie over 2% above the bands. The point group is that of the atoms within about 3 Å of the defect, to 0.05 Å. Modes that it makes degenerate are given as one, at their mean, since the cell's shape and its k-points can split them, and can lower the point group too. Wavenumbers are harmonic unless they're called anharmonic, and are for each element's commonest isotope. Whether a mode shows in infrared absorption or Raman scattering isn't calculated. A light atom's force constants and own wavenumbers are with every other atom held, along its three principal axes, and aren't lines of a spectrum. Its quartiles are those of the wavenumbers among which its kinetic energy along that axis is shared once all atoms move. Inside the host's bands these are rough, since they rest mostly on the perfect crystal's force constants, and are no sharp lines. A small v is a vacancy.", "structure_in_r²SCAN": {"shape": "One Ga lies 0.66 Å from a 4-fold site of Si, with 1 F at 1.83 Å, 3 C at 1.90 to 1.96 Å and 1 Si at 2.63 Å. One F lies between the sites, with 1 C at 1.47 Å and 1 Ga at 1.83 Å. Those two atoms are 1.83 Å apart.", "point_group": "Cs", "atoms_Å": {"F#1": "0.000 0.000 0.000", "C#2": "0.003 0.576 1.350", "Ga#3": "0.003 0.645 -1.709"}, "largest_force_left_eV/Å": 0.01}, "electrons_in_r²SCAN": {"net_spin_μB": 0, "least_gap_within_one_spin_at_the_k_point_eV": 2.92, "energies_of_other_net_spins_above_it_unrelaxed_eV": {"2 μB": 2.89}}, "top_of_the_host's_phonon_bands_in_r²SCAN": "956 cm⁻¹, from the force constants of a perfect cell of 160 sites. Those lack the long-range field of the longest longitudinal optical waves, which may lie higher, or in a gap. Without that field a gap among the optical bands can also close, and a mode in it then isn't listed.", "local_modes": "In r²SCAN none was found about F#1, whose motion is shared among the host's own modes, or only weakly localised.", "light_atoms_in_r²SCAN": [{"atom": "F#1", "neighbours_Å": {"C#2": 1.468, "Ga#3": 1.826}, "angle_between_them_°": 136, "principal_axes": [{"axis": "0.00 0.02 1.00", "force_constant_eV/Å²": 40.3, "own_wavenumber_cm⁻¹": 759, "quartiles_cm⁻¹": [580, 770, 950]}, {"axis": "0.00 1.00 -0.02", "force_constant_eV/Å²": 7.0, "own_wavenumber_cm⁻¹": 317, "quartiles_cm⁻¹": [170, 220, 360]}, {"axis": "1.00 0.00 0.00", "force_constant_eV/Å²": 2.19, "own_wavenumber_cm⁻¹": 177, "quartiles_cm⁻¹": [130, 130, 130]}]}], "own_wavenumber_of_F#1_along_its_stiffest_axis": {"by_method_cm⁻¹": {"r²SCAN": 759, "HSE06": 782, "PBEsol": 730, "RPBE": 721}, "methods'_range_as_%_of_their_mean": 8.1}, "bonds_by_method_Å": {"F#1–C#2": {"r²SCAN": 1.468, "HSE06": 1.443, "PBEsol": 1.466, "RPBE": 1.48}}, "host_crystal": {"primitive_cell_Å": ["3.0779 0.0000 0.0000", "-1.5390 2.6655 0.0000", "0.0000 0.0000 10.0772"], "supercell_matrices": {"96 sites": [[4, 2, 0], [-2, 2, 0], [1, 2, 1]]}}, "run_times": ["r²SCAN relaxation, force constants and local modes, in VASP, in the small cell (97 atoms): 2,284 s on 16 vCPUs (AMD EPYC).", "HSE06 relaxation and displacements, in VASP, in the small cell (97 atoms): 780 s on 32 vCPUs (Intel Xeon).", "PBEsol relaxation and displacements, in VASP, in the small cell (97 atoms): 143 s on 16 vCPUs (AMD EPYC).", "RPBE relaxation and displacements, in VASP, in the small cell (97 atoms): 177 s on 16 vCPUs (AMD EPYC).", "r²SCAN single point at another spin, in VASP, in the small cell (97 atoms): 169 s on 16 vCPUs (AMD EPYC)."]}